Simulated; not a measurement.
{"reaction": "HfI4 + GeH3 → HfI3 + GeH3I", "what": "Abstraction in the gas: GeH3 takes I from Hf.", "about": "One reaction of two uncharged molecules in the gas. The first is a precursor for atomic layer or chemical vapour deposition, a fragment of one or the product of its earlier exchanges, and the other a co-reactant, etchant, by-product or radical that it may meet. Such reactions run where doses overlap, and are only analogues of those on a surface. The reaction was listed by rule, so the same pair may react faster in another way, and its molecules may never have been made. Each is taken as a monomer, though some, such as BH3 and many of Al's, dimerise. Formulas show which atoms are joined, and no multiple bonds.", "method": {"program": "PySCF 2.15.1, in Gaussian basis sets with density fitting. Elements beyond Kr have scalar-relativistic core potentials, and lighter ones no relativity.", "search": "The learned potential OrbMol-v2 searched each molecule's shapes, conformers and spins. It sought the path from random guesses with the bonds half made, and by drawing the free molecules together, and followed each saddle down on both sides. Isomers of one complex are taken to interconvert freely.", "structures": "The lowest few forms of each molecule and the lowest path's saddles were relaxed in ωB97X-D3(BJ), in def2-TZVP with def2-SVP on C and H. So were that path's intermediates, and the reactants' complex and the deepest one where the potential binds them by over 34 kJ/mol, in one whole spin. That functional also gave the harmonic vibrations (by finite differences), the dipoles, the Mayer bond orders and the Hirshfeld charges, whose free atoms are spherical, spin-restricted Hartree–Fock ones.", "energies": "Single points on those structures in def2-TZVPD, with no counterpoise correction. ωB97M-V is the main method, and each molecule has the spin that is lowest in it. Open shells are unrestricted, and so is a singlet saddle, pair's complex or molecule with a partly filled d shell, where ωB97X-D3(BJ) finds that lower. Those states were tested for stability only in that functional, from which the others start. The d⁰ molecules of Cr, Ru and Os were tested too, unless a doubt says otherwise, but are taken as open shells only where all four functionals prefer that by 8 kJ/mol or more, since exact exchange favours it. Other singlet molecules are restricted and untested. r²SCAN has no exact exchange, and usually puts barriers too low. Spin–orbit coupling is left out, but for the levels of free O, OH and halogen atoms, which are from separate first-order PBE0 runs in our DFT code.", "CCSD(T)": "On restricted Hartree–Fock orbitals with a frozen core, in def2-TZVPP, plus MP2's change on going to def2-QZVPP. It isn't extrapolated to a complete basis. Transition metals' outer s and p shells, and the d shells of Ga to Br and In to I, are correlated in these valence bases with no counterpoise correction, which overbinds their saddles and complexes (by up to 26 kJ/mol, or 39%, in a few tests in MP2).", "thermal_terms": "Ideal gases at 1 bar, of rigid rotors with unscaled harmonic vibrations, each in one conformer. The entropy of modes under about 100 cm⁻¹ is damped by Grimme's formula. All the methods share these terms.", "rates": "Transition-state theory from the free reactants over each saddle, with Eckart's tunnelling. That is in series with their meeting, as hard spheres 5 Å across, and with the products' parting, by detailed balance with such a meeting (or for a single product, with its falling apart at kT/h). They're forward rates, in the limit of high pressure, with any complex in a steady state. An error of 10 kJ/mol changes one eightfold at 300 °C. The shared entropies' error can be tenfold too, and isn't in the spread."}, "known_errors": ["Against measurements on small molecules, ωB97M-V missed three of our five marks. Its reaction enthalpies are off by 7 kJ/mol on average (8%) in 27 cases with no transition metal, which passed, and by 20 (24%) in 14 with one, which missed. Its 16 rates of abstraction are off threefold on average, which passed. Its 12 other rates are off twentyfold, and their changes between like cases by 106%, which missed. The worst are its only two of transition metals: Ti(NMe2)4 with NH3 is ten million times too slow, for no known reason, and Fe(CO)4 with H2, which changes spin, 20,000 times too fast. Its 20 activation energies are off by 7 kJ/mol (42%), which missed. In that order CCSD(T), which lacks that Ti case, is off by 6%, 16%, elevenfold, eightfold and 21%. Four more cases have no calculated rate. Nearly all the rates are of silanes and germanes, and none is of Mo, W, Ru, Rh or Ir, nor of an exchange between centres, a silylation, an addition to an oxo or a transfer of O.", "In 47 random cases with a rate, most of them small, a separate search from other random starts gave one over ten times higher in 1 (2%), by 300,000 times, and over ten times lower in 2.", "DFT refines only the potential's lowest saddle for a stage, unless that fails. "], "molecules": {"HfI4": {"spin": "singlet", "reacting_bonds": ["Hf–I 2.64 Å, order 1.26"], "charges_e": ["Hf +0.39"], "dipole_D": 0.0, "symmetry_number": 12}, "GeH3": {"spin": "doublet", "dipole_D": 0.02, "symmetry_number": 3}, "HfI3": {"spin": "doublet", "charges_e": ["Hf +0.37"], "dipole_D": 0.01, "symmetry_number": 6}, "GeH3I": {"spin": "singlet", "reacting_bonds": ["Ge–I 2.49 Å, order 1.04"], "charges_e": ["Ge +0.27"], "dipole_D": 1.6, "symmetry_number": 3}}, "reaction_enthalpy_at_298_K_kJ_mol": {"ωB97M-V": 61.1, "PW6B95-D3(BJ)": 69.5, "PBE0-D3(BJ)": 66.1, "r²SCAN-D4": 69.4, "CCSD(T)": 73.5, "range": "12.4 kJ/mol, 18% of their mean size", "signs": "agree"}, "of_which_zero_point_kJ_mol": 7.7, "reaction_entropy_at_298_K_J_mol_K": 23.4, "ωB97M-V_reaction_free_energy_at_1_bar_kJ_mol": {"100 °C": 51.9, "200 °C": 48.8, "300 °C": 45.6, "400 °C": 42.4}, "paths": [{"whole_spin": "doublet", "tries": 240, "path": "The lowest found. A lower one may exist.", "stages": [{"saddle_between": "the reactants' complex and an intermediate with both the old and the new bonds, by descents in DFT", "imaginary_mode_cm-1": "50i", "enthalpy_over_the_free_reactants_at_298_K_kJ_mol": {"ωB97M-V": 35.5, "PW6B95-D3(BJ)": 35.1, "PBE0-D3(BJ)": 37.7, "r²SCAN-D4": 54.9, "range": "19.8 kJ/mol, 49% of their mean size", "signs": "agree"}, "of_which_zero_point_kJ_mol": 10.4, "entropy_at_298_K_J_mol_K": -151.0, "parting": ["Hf–I 2.89 Å, order 0.54"], "forming": ["Ge–I 2.53 Å, order 0.88"], "charge_on_the_first_reactants_atoms_e": -0.22, "spin_on_them": 0.97, "structure_Å": "Hf 0.00 0.00 0.00; I -1.49 -1.62 1.87; I -0.73 1.79 -1.82; I 0.98 1.48 2.05; I 0.64 -2.21 -1.42; Ge 0.85 -2.37 2.48; H 1.74 -1.59 1.51; H 0.87 -3.87 2.23; H 1.04 -1.95 3.93"}], "lowest_complexes_found": [{"what": "the reactants' complex", "enthalpy_over_the_free_reactants_at_298_K_kJ_mol": {"ωB97M-V": -26.8, "PW6B95-D3(BJ)": -42.7, "PBE0-D3(BJ)": -39.7, "r²SCAN-D4": -29.3, "range": "15.9 kJ/mol, 46% of their mean size", "signs": "agree"}, "entropy_at_298_K_J_mol_K": -145.8, "parting": ["Hf–I 2.66 Å, order 1.17"], "forming": ["Ge–I 3.47 Å, order 0.09"], "other_bonds_between_the_two": ["Hf–Ge 3.01 Å, order 0.37"], "charge_on_the_first_reactants_atoms_e": -0.02, "spin_on_them": 0.45}]}], "rates": {"°C": [100, 200, 300, 400], "log10_rate_constant_cm3_per_molecule_and_s": {"ωB97M-V": [-19.3, -18.1, -17.3, -16.7], "PW6B95-D3(BJ)": [-19.3, -18.1, -17.3, -16.7], "PBE0-D3(BJ)": [-19.6, -18.4, -17.5, -16.9], "r²SCAN-D4": [-22.0, -20.3, -19.1, -18.2], "range": [2.7, 2.2, 1.8, 1.5]}, "ωB97M-V_log10_chance_per_collision": [-9.7, -8.6, -7.8, -7.3], "ωB97M-V_limited_at_300_°C_by": "a saddle", "ωB97M-V_tunnelling_factor_at_the_highest_saddle": [1.0, 1.0, 1.0, 1.0]}, "doubts": ["An open 5d shell has strong spin–orbit coupling, which is left out, and can move these energies by tens of kJ/mol.", "Some of these results are doubtful; see the notes after them."], "notes_on_the_results": {"doubts": ["In DFT the doublet path stops at an intermediate, and the rest of the way wasn't followed, so a higher saddle may have been missed."]}, "run_times": ["search over shapes, conformers and spins, with the learned potential OrbMol-v2, 4 runs (4 to 5 atoms): 10 to 14 s each on 4 vCPUs (AMD EPYC, Intel Xeon).", "ωB97X-D3(BJ) relaxations and vibrations, and single points in four functionals, in PySCF (5 atoms): 308 s on 8 vCPUs (AMD EPYC).", "ωB97X-D3(BJ) relaxations and vibrations, and single points in four functionals, in PySCF, 2 runs (4 to 5 atoms): 32 to 99 s each on 4 vCPUs (AMD EPYC).", "ωB97X-D3(BJ) relaxations and vibrations, and single points in four functionals, in PySCF (4 atoms): 562 s on 16 vCPUs (Intel Xeon).", "search for a reaction's path, with the learned potential OrbMol-v2, 2 runs (9 atoms): 139 to 218 s each on 16 vCPUs (AMD EPYC).", "ωB97X-D3(BJ) saddle search and vibrations, and single points in four functionals, in PySCF (9 atoms): 7,149 s on 16 vCPUs (Intel Xeon).", "ωB97X-D3(BJ) relaxation of a complex, its vibrations, and single points in four functionals, in PySCF (9 atoms): 1,755 s on 16 vCPUs (Intel Xeon).", "CCSD(T) in a triple-zeta basis, and MP2 in that and a quadruple-zeta one, in PySCF, 2 runs (4 to 5 atoms): 1,367 to 2,477 s each on 16 vCPUs (AMD EPYC, Intel Xeon).", "CCSD(T) in a triple-zeta basis, and MP2 in that and a quadruple-zeta one, in PySCF, 2 runs (4 to 5 atoms): 60 to 65 s each on 4 vCPUs (AMD EPYC)."]}